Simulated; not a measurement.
{"material": "P-3m1 AgScSe₂(10-12) on P4₂/mnm ZnF₂(100)", "family": "junctions of semiconductors and insulators", "design": {"substrate": "ZnF2", "film": "AgScSe2", "fit": 1}, "method": "One abrupt interface between two stoichiometric slabs in vacuum, at 0 K, with the film strained to the substrate. Indices are on the axes of each space group's standard setting. Each crystal was relaxed beforehand in r²SCAN+rVV10 in VASP. The learned potential PET-MAD ranked its faces and endings, and with D3 chose the arrangement, and but for magnetic metals and some other magnets set the film's thinning and inner displacements and each slab's far face, which DFT holds as they are. r²SCAN+rVV10 in our DFT code (PAW, 480 eV, dipole correction) relaxed up to 6 Å on each side of the interface, and the same atoms of each slab alone, for up to three pairs of endings. The values are those of the pair with the highest work of separation less the cost of its two cuts, which is the potential's less what the bare slabs gain in DFT. Band edges are those of the unstrained bulk crystals in HSE06, plus any spin–orbit shift from r²SCAN in VASP, lined up by the atoms' potentials in each slab's middle, and followed to the interface along any field there.", "check_against_measurements": {"summary": "The valence offsets were compared with published measurements on 103 pairs, whatever face was measured, and the conduction offsets on 40, many of them derived from measured gaps. They were 0.91 and 0.93 eV off (root mean square). Half of the valence offsets were within 0.38 eV, but 19 missed by over 1 eV, and the worst by 3.9 eV. Sorted afterwards, those with a face that is said to be made neutral by a partly filled plane, or with a warning of a field, did no better than predicting no change, and those with a gap of over 6 eV were about 1.2 eV off. The work and the dipole are unchecked. About a fifth of the library was added after this comparison: most of its magnets, ordered alloys and semimetals, every crystal of over 24 atoms, and those with Pr, Nd or a noble gas.", "properties": {"valence offset": {"bar": "missed, with a mean error in a change of 0.92 eV, against a bar of 0.35 and 1.76 for predicting no change", "least_change_taken_as_resolved": "0.95 eV"}, "conduction offset": {"bar": "missed, with a mean error in a change of 0.70 eV, against a bar of 0.35 and 1.42 for predicting no change", "least_change_taken_as_resolved": "0.95 eV"}}}, "warnings": ["Nothing tests how far the two crystals would react in time, or whether this interface could be grown. Other faces, endings or oxygen contents can give very different values."], "caution": "Some of these results are doubtful; see the notes after them.", "substrate": {"formula": "ZnF2", "space_group": "P4_2/mnm", "lattice_lengths_A": [4.683, 4.683, 3.132], "face": "(100)", "cells_in_the_ending": 1, "outer_planes_before_relaxing": "F, Zn at 0.9 Å, F at 1.8 Å, F at 2.3 Å", "on_the_relaxed_bare_face": "each element's outermost atom lies at a depth of 0.0 Å for F and 1.0 Å for Zn", "hse06_gap_eV": 6.15, "r2scan_rvv10_gap_without_spin_orbit_coupling_eV": 4.2, "spin_orbit_coupling_included": true, "bare_ionisation_energy_eV": 10.45, "bare_electron_affinity_eV": 4.29}, "film": {"formula": "AgScSe2", "space_group": "P-3m1", "lattice_lengths_A": [3.885, 3.885, 6.591], "face": "(10-12)", "cells_in_the_ending": 1, "outer_planes_before_relaxing": "Se, AgSc at 0.3 Å, Se at 0.6 Å, Se at 2.4 Å", "on_the_relaxed_bare_face": "each element's outermost atom lies at a depth of 0.0 Å for Se, 0.5 Å for Sc and 1.1 Å for Ag", "note": "The lattice lengths are the unstrained crystal's, and the bare levels the strained film's.", "hse06_gap_eV": 1.35, "r2scan_rvv10_gap_without_spin_orbit_coupling_eV": 0.91, "spin_orbit_coupling_included": true, "bare_ionisation_energy_eV": 5.45, "bare_electron_affinity_eV": 4.1}, "fit": "2 cells of AgScSe₂(10-12) on 5 of ZnF₂(100), with [1-210] along [012], in 73.3 Å² and 200 atoms; the film is strained by +4.5% and −4.2% in the plane and +0.1% along its normal", "values": {"valence_offset_eV": 4.35, "conduction_offset_eV": -0.45, "work_of_separation_J_per_m2": 0.6, "shortest_distance_across_A": 1.94, "interface_dipole_eV": -0.64, "alignment": "straddling (type I), with the lower conduction edge in AgScSe₂ and the higher valence edge in AgScSe₂"}, "standard_errors": {}, "definitions": {"valence_offset_eV": "The film's valence edge less the substrate's.", "conduction_offset_eV": "The film's conduction edge less the substrate's.", "work_of_separation_J_per_m2": "The energy to part the interface into two relaxed slabs, with the film still strained.", "shortest_distance_across_A": "The shortest distance between an atom of the substrate and one of the film.", "interface_dipole_eV": "How far joining raises the film's levels against the substrate's, from where a common vacuum level puts them."}, "search": ["the learned potential PET-MAD, with D3's dispersion, relaxed 32 placings, and has a work of separation of 0.75 J/m² for this one", "ZnF₂ ends, before relaxing and in one cell of its face, in F, Zn at 0.9 Å, F at 1.8 Å, F at 2.3 Å", "AgScSe₂ ends, before relaxing and in one cell of its face, in Se, AgSc at 0.3 Å, Se at 0.6 Å, Se at 2.4 Å"], "other_endings": [], "bonding": "shortest distance across 1.94 Å (Sc–F, the film's atom first); contacts within 1.17 times their covalent radii and 0.7 Å of both atoms' shortest: Sc–F 2.7 per nm² at 1.94–2.08 Å, Se–Zn 2.7 per nm² at 2.43–2.59 Å", "structure": {"cell_A": [[-6.264, 4.683, 0.0], [-3.132, -9.366, 0.0], [0.0, 0.0, 56.0]], "symbols": "F Zn F F Zn F F Zn F F Zn F F Zn F F Zn F F Zn F F Zn F F Zn F F Zn F F Zn F F Zn F F Zn F F Zn F F Zn F F Zn F F Zn F F Zn F F Zn F F Zn F F Zn F F Zn F F Zn F F Zn F F Zn F F Zn F F Zn F F Zn F F Zn F F Zn F F Zn F F Zn F F Zn F F Zn F F Zn F F Zn F F Zn F F Zn F F Zn F F Zn F Se Ag Sc Se Se Ag Sc Se Se Ag Sc Se Se Ag Sc Se Se Ag Sc Se Se Ag Sc Se Se Ag Sc Se Se Ag Sc Se Se Ag Sc Se Se Ag Sc Se Se Ag Sc Se Se Ag Sc Se Se Ag Sc Se Se Ag Sc Se Se Ag Sc Se Se Ag Sc Se Se Ag Sc Se Se Ag Sc Se Se Ag Sc Se Se Ag Sc Se", "substrate_atoms": 120, "positions_from_the_learned_potential_A": [[-6.27, -2.96, 7.03], [-4.7, -2.38, 8.0], [-6.27, -1.31, 8.88], [-4.7, -3.71, 9.49], [-6.26, -4.68, 10.38], [-4.7, -0.94, 11.28], [-6.26, -3.27, 11.81], [-4.7, -2.34, 12.72], [-6.26, -1.42, 13.64], [-4.7, -3.76, 14.14], [-6.26, -4.68, 15.06], [-4.7, -0.92, 15.98], [-6.26, -3.26, 16.48], [-4.7, -2.34, 17.4], [-6.26, -1.42, 18.33], [-4.7, -3.76, 18.82], [-6.26, -4.68, 19.74], [-4.68, -0.89, 20.73], [-6.26, -3.24, 21.15], [-4.69, -2.35, 22.1], [-6.21, -1.38, 23.0], [-4.84, -3.84, 23.43], [-6.26, -4.76, 24.52], [-7.36, -0.8, 25.36], [-6.27, 1.72, 7.03], [-4.7, 2.31, 8.0], [-6.27, 3.37, 8.88], [-4.7, 0.97, 9.49], [-6.26, 0.01, 10.38], [-7.83, -5.62, 11.28], [-6.26, 1.41, 11.81], [-4.7, 2.34, 12.72], [-6.26, 3.26, 13.64], [-4.7, 0.92, 14.14], [-6.26, 0.0, 15.06], [-7.83, -5.61, 15.98], [-6.26, 1.42, 16.48], [-4.7, 2.34, 17.4], [-6.26, 3.26, 18.33], [-4.7, 0.92, 18.82], [-6.26, 0.0, 19.74], [-7.85, -5.58, 20.72], [-6.25, 1.35, 21.31], [-4.69, 2.33, 22.08], [-6.29, 3.14, 23.14], [-4.57, 0.94, 23.76], [-6.27, 0.22, 24.14], [-7.87, -5.5, 25.34], [-3.14, -2.96, 7.03], [-1.57, -2.38, 8.0], [-3.13, -1.31, 8.88], [-1.56, -3.71, 9.49], [-3.13, -4.68, 10.38], [-1.56, -0.94, 11.28], [-3.13, -3.27, 11.81], [-1.57, -2.34, 12.72], [-3.13, -1.42, 13.64], [-1.57, -3.76, 14.14], [-3.13, -4.68, 15.06], [-1.57, -0.92, 15.98], [-3.13, -3.26, 16.48], [-1.57, -2.34, 17.4], [-3.13, -1.42, 18.33], [-1.57, -3.76, 18.82], [-3.13, -4.68, 19.74], [-1.56, -0.89, 20.73], [-3.14, -3.23, 21.2], [-1.61, -2.3, 22.09], [-3.13, -1.43, 23.24], [-1.68, -3.81, 23.45], [-3.25, -4.8, 24.36], [-1.16, 0.21, 25.74], [-3.14, 1.72, 7.03], [-4.7, -7.06, 8.0], [-6.27, -6.0, 8.88], [-1.56, 0.97, 9.49], [-3.13, 0.01, 10.38], [-4.7, -5.62, 11.28], [-3.13, 1.41, 11.81], [-4.7, -7.02, 12.72], [-6.26, -6.1, 13.64], [-1.57, 0.92, 14.14], [-3.13, 0.0, 15.06], [-4.7, -5.61, 15.98], [-3.13, 1.42, 16.48], [-4.7, -7.02, 17.4], [-6.26, -6.1, 18.33], [-1.57, 0.92, 18.82], [-3.13, 0.0, 19.74], [-4.69, -5.58, 20.72], [-3.16, 1.41, 21.17], [-4.72, -7.04, 22.06], [-6.31, -6.15, 23.01], [-1.61, 0.81, 23.39], [-2.93, -0.05, 24.68], [-4.76, -5.79, 25.22], [-3.14, -7.64, 7.03], [-7.83, -2.38, 8.0], [-3.13, -6.0, 8.88], [-7.83, -3.71, 9.49], [-3.13, -9.36, 10.38], [-7.83, -0.94, 11.28], [-3.13, -7.96, 11.81], [-7.83, -2.34, 12.72], [-3.13, -6.1, 13.64], [-7.83, -3.76, 14.14], [0.0, 0.0, 15.06], [-7.83, -0.92, 15.98], [-3.13, -7.95, 16.48], [-7.83, -2.34, 17.4], [-3.13, -6.1, 18.33], [-7.83, -3.76, 18.82], [0.0, 0.0, 19.74], [-7.83, -0.87, 20.72], [-3.13, -7.96, 21.2], [-7.8, -2.35, 22.03], [-3.1, -6.22, 23.06], [-7.75, -3.67, 23.57], [-9.31, -4.61, 24.29], [-3.36, -3.21, 25.44], [-6.23, 0.14, 48.83], [-7.98, -3.94, 47.84], [-3.63, 0.36, 48.46], [-4.06, 3.03, 48.97], [-6.12, -2.9, 46.42], [-4.22, 2.97, 46.34], [-6.6, -0.31, 46.27], [-3.82, 0.04, 45.87], [-2.99, -8.21, 44.1], [-4.93, 1.45, 43.8], [-6.5, -3.24, 43.79], [-6.88, -0.61, 43.48], [-6.15, 2.88, 41.75], [-4.96, -1.52, 41.44], [-3.4, -8.54, 41.44], [-6.91, -3.57, 41.13], [-6.18, -0.08, 39.39], [-8.13, -2.14, 39.08], [-3.43, 0.2, 39.08], [-3.81, 2.83, 38.77], [-3.08, -5.39, 37.03], [-8.16, -5.1, 36.72], [-6.59, -0.42, 36.72], [-3.84, -0.13, 36.41], [-3.12, -8.35, 34.68], [-5.06, 1.3, 34.37], [-6.63, -3.38, 34.37], [-7.01, -0.76, 34.06], [-6.28, 2.73, 32.32], [-5.09, -1.66, 32.01], [-3.53, -8.69, 32.01], [-7.03, -3.73, 31.71], [-6.2, -0.29, 29.96], [-8.06, -2.48, 29.56], [-3.53, 0.03, 29.61], [-3.9, 2.64, 29.38], [-3.14, -5.67, 27.84], [-5.15, -7.39, 27.41], [-6.8, -0.71, 27.33], [-4.02, -0.33, 26.86], [-3.1, -2.2, 48.83], [-4.84, -6.28, 47.84], [-6.76, 2.7, 48.46], [-0.92, 0.69, 48.97], [-2.99, -5.24, 46.42], [-1.09, 0.63, 46.34], [-3.47, -2.65, 46.27], [-6.95, 2.38, 45.87], [-6.12, -5.86, 44.1], [-1.8, -0.9, 43.8], [-3.36, -5.58, 43.79], [-3.75, -2.95, 43.48], [-3.02, 0.54, 41.75], [-1.83, -3.86, 41.44], [-6.53, -6.2, 41.44], [-3.78, -5.92, 41.13], [-3.05, -2.42, 39.39], [-5.0, -4.48, 39.08], [-6.56, 2.54, 39.08], [-0.68, 0.49, 38.77], [-6.22, -3.05, 37.03], [-5.03, -7.44, 36.72], [-3.46, -2.76, 36.72], [-6.98, 2.21, 36.41], [-6.25, -6.01, 34.68], [-1.93, -1.04, 34.37], [-3.49, -5.72, 34.37], [-3.88, -3.1, 34.06], [-3.15, 0.39, 32.32], [-1.96, -4.01, 32.01], [-6.66, -6.35, 32.01], [-3.92, -6.07, 31.74], [-3.13, -2.57, 30.01], [-5.14, -4.58, 29.57], [-6.67, 2.32, 29.6], [-0.82, 0.3, 29.38], [-6.21, -3.34, 27.32], [-8.31, -5.06, 27.64], [-3.44, -3.03, 27.38], [-6.99, 1.95, 27.05]], "relaxed_positions_A": [[-6.27, -2.96, 7.03], [-4.7, -2.38, 8.0], [-6.27, -1.31, 8.88], [-4.7, -3.71, 9.49], [-6.26, -4.68, 10.38], [-4.7, -0.94, 11.28], [-6.26, -3.27, 11.81], [-4.7, -2.34, 12.72], [-6.26, -1.42, 13.64], [-4.7, -3.76, 14.14], [-6.26, -4.68, 15.06], [-4.7, -0.92, 15.98], [-6.26, -3.26, 16.48], [-4.7, -2.34, 17.4], [-6.26, -1.42, 18.33], [-4.7, -3.76, 18.82], [-6.26, -4.68, 19.74], [-4.68, -0.91, 20.69], [-6.25, -3.22, 21.11], [-4.68, -2.34, 22.13], [-6.18, -1.34, 23.01], [-4.83, -3.89, 23.35], [-6.23, -4.73, 24.6], [-7.57, -0.89, 25.22], [-6.27, 1.72, 7.03], [-4.7, 2.31, 8.0], [-6.27, 3.37, 8.88], [-4.7, 0.97, 9.49], [-6.26, 0.01, 10.38], [-7.83, -5.62, 11.28], [-6.26, 1.41, 11.81], [-4.7, 2.34, 12.72], [-6.26, 3.26, 13.64], [-4.7, 0.92, 14.14], [-6.26, 0.0, 15.06], [-7.83, -5.61, 15.98], [-6.26, 1.42, 16.48], [-4.7, 2.34, 17.4], [-6.26, 3.26, 18.33], [-4.7, 0.92, 18.82], [-6.26, 0.0, 19.74], [-7.84, -5.6, 20.67], [-6.23, 1.4, 21.2], [-4.68, 2.33, 22.09], [-6.29, 3.16, 23.06], [-4.59, 0.95, 23.68], [-6.27, 0.26, 24.29], [-7.86, -5.59, 25.31], [-3.14, -2.96, 7.03], [-1.57, -2.38, 8.0], [-3.13, -1.31, 8.88], [-1.56, -3.71, 9.49], [-3.13, -4.68, 10.38], [-1.56, -0.94, 11.28], [-3.13, -3.27, 11.81], [-1.57, -2.34, 12.72], [-3.13, -1.42, 13.64], [-1.57, -3.76, 14.14], [-3.13, -4.68, 15.06], [-1.57, -0.92, 15.98], [-3.13, -3.26, 16.48], [-1.57, -2.34, 17.4], [-3.13, -1.42, 18.33], [-1.57, -3.76, 18.82], [-3.13, -4.68, 19.74], [-1.56, -0.92, 20.67], [-3.15, -3.23, 21.15], [-1.6, -2.32, 22.06], [-3.11, -1.41, 23.13], [-1.61, -3.82, 23.37], [-3.21, -4.86, 24.31], [-1.21, 0.15, 25.69], [-3.14, 1.72, 7.03], [-4.7, -7.06, 8.0], [-6.27, -6.0, 8.88], [-1.56, 0.97, 9.49], [-3.13, 0.01, 10.38], [-4.7, -5.62, 11.28], [-3.13, 1.41, 11.81], [-4.7, -7.02, 12.72], [-6.26, -6.1, 13.64], [-1.57, 0.92, 14.14], [-3.13, 0.0, 15.06], [-4.7, -5.61, 15.98], [-3.13, 1.42, 16.48], [-4.7, -7.02, 17.4], [-6.26, -6.1, 18.33], [-1.57, 0.92, 18.82], [-3.13, 0.0, 19.74], [-4.7, -5.61, 20.65], [-3.15, 1.41, 21.14], [-4.73, -7.02, 22.07], [-6.31, -6.11, 22.96], [-1.57, 0.82, 23.35], [-2.93, -0.03, 24.59], [-4.71, -5.92, 25.05], [-3.14, -7.64, 7.03], [-7.83, -2.38, 8.0], [-3.13, -6.0, 8.88], [-7.83, -3.71, 9.49], [-3.13, -9.36, 10.38], [-7.83, -0.94, 11.28], [-3.13, -7.96, 11.81], [-7.83, -2.34, 12.72], [-3.13, -6.1, 13.64], [-7.83, -3.76, 14.14], [0.0, 0.0, 15.06], [-7.83, -0.92, 15.98], [-3.13, -7.95, 16.48], [-7.83, -2.34, 17.4], [-3.13, -6.1, 18.33], [-7.83, -3.76, 18.82], [0.0, 0.0, 19.74], [-7.82, -0.9, 20.67], [-3.11, -7.96, 21.15], [-7.76, -2.36, 22.05], [-3.08, -6.16, 22.9], [-7.78, -3.66, 23.57], [-9.28, -4.67, 24.32], [-3.33, -3.2, 25.25], [-6.32, 0.04, 48.65], [-8.06, -4.04, 47.66], [-3.71, 0.26, 48.28], [-4.14, 2.93, 48.79], [-6.21, -3.0, 46.24], [-4.31, 2.87, 46.16], [-6.69, -0.41, 46.09], [-3.91, -0.06, 45.68], [-3.07, -8.31, 43.92], [-5.02, 1.34, 43.61], [-6.58, -3.34, 43.61], [-6.97, -0.71, 43.3], [-6.24, 2.78, 41.57], [-5.05, -1.62, 41.26], [-3.48, -8.64, 41.26], [-7.0, -3.68, 40.95], [-6.27, -0.18, 39.21], [-8.22, -2.24, 38.9], [-3.52, 0.1, 38.9], [-3.9, 2.73, 38.59], [-3.17, -5.49, 36.85], [-8.25, -5.2, 36.54], [-6.68, -0.52, 36.54], [-3.93, -0.24, 36.23], [-3.2, -8.45, 34.5], [-5.15, 1.2, 34.19], [-6.71, -3.48, 34.19], [-7.1, -0.86, 33.88], [-6.37, 2.63, 32.14], [-5.18, -1.77, 31.83], [-3.61, -8.79, 31.83], [-7.12, -3.82, 31.5], [-6.27, -0.39, 29.78], [-8.38, -2.22, 29.71], [-3.58, -0.06, 29.46], [-3.99, 2.56, 29.18], [-3.25, -5.71, 27.68], [-5.27, -7.42, 27.22], [-6.93, -0.84, 27.2], [-4.12, -0.4, 26.68], [-3.19, -2.3, 48.65], [-4.93, -6.38, 47.66], [-6.85, 2.6, 48.28], [-1.01, 0.59, 48.79], [-3.08, -5.34, 46.24], [-1.18, 0.52, 46.16], [-3.56, -2.76, 46.09], [-7.04, 2.28, 45.68], [-6.21, -5.97, 43.92], [-1.89, -1.0, 43.61], [-3.45, -5.68, 43.61], [-3.83, -3.05, 43.3], [-3.11, 0.44, 41.57], [-1.92, -3.96, 41.26], [-6.62, -6.3, 41.26], [-3.87, -6.02, 40.95], [-3.14, -2.53, 39.21], [-5.08, -4.58, 38.9], [-6.65, 2.44, 38.9], [-0.77, 0.39, 38.59], [-6.3, -3.15, 36.85], [-5.12, -7.55, 36.54], [-3.55, -2.86, 36.54], [-7.06, 2.11, 36.23], [-6.34, -6.11, 34.5], [-2.02, -1.14, 34.19], [-3.58, -5.83, 34.19], [-3.96, -3.2, 33.88], [-3.24, 0.29, 32.14], [-2.05, -4.11, 31.83], [-6.75, -6.45, 31.83], [-4.04, -6.15, 31.56], [-3.21, -2.67, 29.82], [-5.37, -4.53, 29.28], [-6.71, 2.24, 29.42], [-0.91, 0.19, 29.17], [-6.13, -3.37, 26.81], [-8.15, -4.65, 27.74], [-3.41, -3.05, 27.18], [-7.0, 1.79, 26.82]], "largest_force_eV_per_A": 0.06}, "notes_on_the_results": {"warnings": ["The joined cell has rearranged, moving an atom of F in ZnF₂ by 3.0 Å, and another search could end elsewhere.", "The crystals have begun to react or mix, and the values include that. These atoms have lost at least half of their shortest bonds to their own crystal, and are bonded to the other: 1 F of ZnF₂ (from Zn to Sc).", "Alone, the slab of AgScSe₂ has rearranged, moving an atom of Ag by 2.1 Å. Its bare levels are that slab's, and the work is measured against it."]}, "run_times": ["structure search with the learned potential PET-MAD and D3 (200 atoms): 434 s on 16 vCPUs (Intel Xeon).", "r²SCAN+rVV10 potentials and edges of a bulk crystal in our DFT code, 2 runs (4 to 6 atoms): 3 to 5 s each on 16 vCPUs (AMD EPYC).", "HSE06 band edges of a bulk crystal in our DFT code, 2 runs (4 to 6 atoms): 7 to 14 s each on 16 vCPUs (AMD EPYC).", "r²SCAN+rVV10 relaxation of a slab in our DFT code, 3 runs (80 to 200 atoms): 96 to 815 s each on 16 vCPUs (Intel Xeon).", "r²SCAN+rVV10 single point of a slab in our DFT code, 3 runs (80 to 200 atoms): 66 to 325 s each on 16 vCPUs (Intel Xeon)."]}